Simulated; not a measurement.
{"formula": "Cs2Au2ZrTe4", "space_group": "C222", "property": "band gap", "method": {"name": "HSE06, without phonons or spin–orbit coupling, but for the values that name the coupling", "program": "dft", "known_error": "In our tests on 150 semiconductors to which it gave 1 to 4 eV, HSE06 missed the measured gap by 0.3 eV on average, and was up to about 1 eV too narrow in ionic ones."}, "notes": ["The change that spin–orbit coupling makes to the gap is from HSE06 made self-consistent with it.", "Coordinates of k are in the reciprocal axes of the conventional cell."], "values": {"band_gap_eV": 1.84, "gap_type": "indirect", "valence_top_at": "zone-boundary point k = (0, 0, 0.5)", "conduction_bottom_at": "zone-boundary point k = (0, 1, 0)", "least_direct_gap_eV": 2.19, "least_direct_gap_at": "zone-boundary point k = (0, 1, 0)", "band_gap_with_spin_orbit_eV": 1.85, "least_direct_gap_with_spin_orbit_eV": 2.13}, "structure": {"cell": {"a": 6.422, "b": 15.249, "c": 6.422}, "sites": [["Cs", "4k", 0.25, 0.25, 0.2559], ["Au", "2a", 0, 0, 0], ["Au", "2c", 0.5, 0, 0.5], ["Zr", "2b", 0, 0.5, 0], ["Te", "8l", 0.2488, 0.3949, 0.752]], "relaxed_in": "r²SCAN+rVV10", "starting_structure": "a guess, made by putting other elements into another crystal's structure, and relaxing or resizing it with learned potentials"}, "ground_state": {"method": "r²SCAN+rVV10", "program": "dft", "energy_above_hull_meV_per_atom": 0, "band_gap_eV": 1.47, "band_gap_with_spin_orbit_eV": 1.48, "magnetic_order": "none"}, "run_times": {"this_property": ["HSE06 single point with band energies, 2 runs (9 atoms): 29 s (3×3×3 k-mesh, bands at 2 k-points) and 44 s (75 k-points, bands at 5 k-points) on 16 vCPUs (Intel Xeon).", "HSE06+SOC single point with band energies (9 atoms, 3×3×3 k-mesh, bands at 2 k-points): 2.1 min on 32 vCPUs (Intel Xeon).", "Together these used 88 vCPU-minutes."]}}